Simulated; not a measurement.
{"series": "Wet etching by OH⁻, with 4 further water molecules: Si(SiH₃)–SiH₃, with H or OH on the centre", "what_changes": "the number of OH groups on the centre", "about": "These values are gathered from the members' own records, and the series may have further members that aren't given here. A pair of members is compared in the methods that have both. The methods disagree on it if two put it in opposite orders, each by more than any stated margin, and it's otherwise too close to tell if one is within that margin. Signs are counted likewise. A percentage is null where the mean size is within the margin. Agreement between methods doesn't show that they're right.", "quantities": [{"quantity": "the free-energy barrier at 25 °C, in kJ/mol, as the largest rise from the separate reactants, their complex or an intermediate", "methods_and_checks": ["Each cluster is a free molecule, whose name gives the bond that breaks after a dash, or as atoms 1 and 2 of its SMILES, and one step's rate isn't a film's etch rate. The functionals' values are def2-TZVPD single points by PySCF 2.15.1, in SMD water unless another continuum is named, on B3LYP-D4's structures, which a learned potential proposed, and with B3LYP-D4's vibrations. Any CCSD(T) is Psi4 1.11's DLPNO, with MP2's correction to the basis limit and ωB97M-V's solvation. The separate reactants are the cluster alone, and the etchant with its waters, each at 1 mol/L but for water, which is pure. Every method's barrier is along the path whose top is the lowest found by ωB97M-V, though it may start from a minimum beside that path, and every method's highest free energy is on that same path, which needn't be the lowest by the other methods. These calculations missed their check against measurements. ωB97M-V's barriers are 13 kJ/mol (17%) off on average for molecules in water, and order 49 of 53 clearly different pairs rightly, but its differences are about as far off as the measured ones are large. Against films' etch rates it's 27 kJ/mol (30%) off for Si, Ge and their compounds, and 44 (54%) too low for metals' oxides. It orders only 24 of 35 clear pairs of films rightly, and wrongly makes nitride faster than silica in dilute HF, and Ge slower than Si in H₂O₂.", "Water's own path also runs in such a bath, so a barrier above water's doesn't mean that this etchant slows the step."], "members": [{"member": "SiH₂(SiH₃)–SiH₃", "note": "Associative.", "ωB97M-V": 54.4, "PBE0-D3(BJ)": 65.5, "r²SCAN-D4": 67.5, "LC-ωPBE-D3(BJ)": 76.5, "CCSD(T)": 67.0, "ωB97M-V in C-PCM": 49.4}, {"member": "Si(SiH₃)(OH)₂–SiH₃", "note": "Associative.", "ωB97M-V": 53.0, "PBE0-D3(BJ)": 62.0, "r²SCAN-D4": 59.1, "LC-ωPBE-D3(BJ)": 58.1, "CCSD(T)": 60.7, "ωB97M-V in C-PCM": 50.1}], "agreement": {"margin": 4.0, "all methods": {"on_each_member's_sign": {"agree": 2, "disagree": 0}, "on_each_pair's_order": {"agree": 0, "disagree": 0, "too_close_to_tell": 1}}, "PBE0-D3(BJ) against ωB97M-V": {"on_each_member's_sign": {"agree": 2, "disagree": 0}, "on_each_pair's_order": {"agree": 0, "disagree": 0, "too_close_to_tell": 1}, "mean_difference": 10.1, "mean_absolute_difference_as_percent_of_the_mean_size": 18.7, "mean_absolute_difference_in_changes_between_members_as_percent_of_their_mean_size": null}, "r²SCAN-D4 against ωB97M-V": {"on_each_member's_sign": {"agree": 2, "disagree": 0}, "on_each_pair's_order": {"agree": 0, "disagree": 0, "too_close_to_tell": 1}, "mean_difference": 9.6, "mean_absolute_difference_as_percent_of_the_mean_size": 17.9, "mean_absolute_difference_in_changes_between_members_as_percent_of_their_mean_size": null}, "LC-ωPBE-D3(BJ) against ωB97M-V": {"on_each_member's_sign": {"agree": 2, "disagree": 0}, "on_each_pair's_order": {"agree": 0, "disagree": 0, "too_close_to_tell": 1}, "mean_difference": 13.6, "mean_absolute_difference_as_percent_of_the_mean_size": 25.3, "mean_absolute_difference_in_changes_between_members_as_percent_of_their_mean_size": null}, "CCSD(T) against ωB97M-V": {"on_each_member's_sign": {"agree": 2, "disagree": 0}, "on_each_pair's_order": {"agree": 0, "disagree": 0, "too_close_to_tell": 1}, "mean_difference": 10.2, "mean_absolute_difference_as_percent_of_the_mean_size": 18.9, "mean_absolute_difference_in_changes_between_members_as_percent_of_their_mean_size": null}, "ωB97M-V in C-PCM against ωB97M-V": {"on_each_member's_sign": {"agree": 2, "disagree": 0}, "on_each_pair's_order": {"agree": 0, "disagree": 0, "too_close_to_tell": 1}, "mean_difference": -3.95, "mean_absolute_difference_as_percent_of_the_mean_size": 7.4, "mean_absolute_difference_in_changes_between_members_as_percent_of_their_mean_size": null}}}, {"quantity": "the path's highest free energy above the separate reactants at 25 °C, in kJ/mol", "methods_and_checks": ["Each cluster is a free molecule, whose name gives the bond that breaks after a dash, or as atoms 1 and 2 of its SMILES, and one step's rate isn't a film's etch rate. The functionals' values are def2-TZVPD single points by PySCF 2.15.1, in SMD water unless another continuum is named, on B3LYP-D4's structures, which a learned potential proposed, and with B3LYP-D4's vibrations. Any CCSD(T) is Psi4 1.11's DLPNO, with MP2's correction to the basis limit and ωB97M-V's solvation. The separate reactants are the cluster alone, and the etchant with its waters, each at 1 mol/L but for water, which is pure. Every method's barrier is along the path whose top is the lowest found by ωB97M-V, though it may start from a minimum beside that path, and every method's highest free energy is on that same path, which needn't be the lowest by the other methods. These calculations missed their check against measurements. ωB97M-V's barriers are 13 kJ/mol (17%) off on average for molecules in water, and order 49 of 53 clearly different pairs rightly, but its differences are about as far off as the measured ones are large. Against films' etch rates it's 27 kJ/mol (30%) off for Si, Ge and their compounds, and 44 (54%) too low for metals' oxides. It orders only 24 of 35 clear pairs of films rightly, and wrongly makes nitride faster than silica in dilute HF, and Ge slower than Si in H₂O₂.", "Water's own path also runs in such a bath, so a barrier above water's doesn't mean that this etchant slows the step."], "members": [{"member": "SiH₂(SiH₃)–SiH₃", "ωB97M-V": 54.4, "PBE0-D3(BJ)": 65.5, "r²SCAN-D4": 67.5, "LC-ωPBE-D3(BJ)": 76.5, "CCSD(T)": 67.0, "ωB97M-V in C-PCM": 49.4}, {"member": "Si(SiH₃)(OH)₂–SiH₃", "ωB97M-V": 38.2, "PBE0-D3(BJ)": 41.3, "r²SCAN-D4": 36.8, "LC-ωPBE-D3(BJ)": 46.9, "CCSD(T)": 47.0, "ωB97M-V in C-PCM": 28.8}], "agreement": {"margin": 4.0, "all methods": {"on_each_member's_sign": {"agree": 2, "disagree": 0}, "on_each_pair's_order": {"agree": 1, "disagree": 0}}, "PBE0-D3(BJ) against ωB97M-V": {"on_each_member's_sign": {"agree": 2, "disagree": 0}, "on_each_pair's_order": {"agree": 1, "disagree": 0}, "mean_difference": 7.1, "mean_absolute_difference_as_percent_of_the_mean_size": 15.3, "mean_absolute_difference_in_changes_between_members_as_percent_of_their_mean_size": 49.4}, "r²SCAN-D4 against ωB97M-V": {"on_each_member's_sign": {"agree": 2, "disagree": 0}, "on_each_pair's_order": {"agree": 1, "disagree": 0}, "mean_difference": 5.85, "mean_absolute_difference_as_percent_of_the_mean_size": 15.7, "mean_absolute_difference_in_changes_between_members_as_percent_of_their_mean_size": 89.5}, "LC-ωPBE-D3(BJ) against ωB97M-V": {"on_each_member's_sign": {"agree": 2, "disagree": 0}, "on_each_pair's_order": {"agree": 1, "disagree": 0}, "mean_difference": 15.4, "mean_absolute_difference_as_percent_of_the_mean_size": 33.3, "mean_absolute_difference_in_changes_between_members_as_percent_of_their_mean_size": 82.7}, "CCSD(T) against ωB97M-V": {"on_each_member's_sign": {"agree": 2, "disagree": 0}, "on_each_pair's_order": {"agree": 1, "disagree": 0}, "mean_difference": 10.7, "mean_absolute_difference_as_percent_of_the_mean_size": 23.1, "mean_absolute_difference_in_changes_between_members_as_percent_of_their_mean_size": 23.5}, "ωB97M-V in C-PCM against ωB97M-V": {"on_each_member's_sign": {"agree": 2, "disagree": 0}, "on_each_pair's_order": {"agree": 1, "disagree": 0}, "mean_difference": -7.2, "mean_absolute_difference_as_percent_of_the_mean_size": 15.6, "mean_absolute_difference_in_changes_between_members_as_percent_of_their_mean_size": 27.2}}}]}